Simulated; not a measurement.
{"subject": "Diffusion of P in place of Si, with one Si vacancy, along the Σ11 (113)[1-10] symmetric tilt boundary of NiSi2 (fluorite)", "series": ["Vacancies, alone or with a guest, diffusing along the Σ11 (113)[1-10] symmetric tilt boundary of NiSi2 (fluorite), in which the moving element changes", "Diffusion of P in place of Si, with one Si vacancy, along grain boundaries of NiSi2 (fluorite), in which the boundary changes"], "method": "Plane-wave PAW r²SCAN, at a cutoff of 480 eV, with no spin–orbit coupling, zero-point energy, tunnelling or entropy. The periodic cell has 126 sites and one defect, 8.5 Å from its images. Its size is fixed, as are the atoms at its second boundary, 11.7 Å away. The perfect crystal's cell has 96 sites, and meshes that are about as dense. A learned potential proposed the defect's forms and the hops between them, some of several atoms at once, within about 4.5 Å of the boundary. An optimiser of ours then relaxed on r²SCAN's forces the forms that might be lowest, and the forms and saddles of the lowest routes, aiming at 0.03 eV/Å, on 5 k-points and with a Gaussian smearing of 0.25 eV. Those runs had no spin. It passed by those of the host's hops that the potential, corrected by the case's DFT results, put about 0.3 eV or more under their route's top. Hops in which atoms pass from site to site in a ring round the cell, or that take an antisite about half its width from the rest of the defect, were left out. Each relaxed hop was traced from end to end, in steps that move no atom by more than about 1 Å, so a short one may have no points but its ends and its top. No frequencies were calculated. Each energy is a single point on 35 k-points, with a search for lower electronic states, extrapolated from a smearing of 0.15 eV. There the program solves a few k-points and interpolates to the rest, and the search's trials take a coarser mesh. The other methods are such single points on r²SCAN's deciding structures, on 35 k-points, scaled to their own volume of NiSi2: PBEsol (360 eV, lengths × 1.0007) and RPBE (360 eV, lengths × 1.0174). Lengths, charges and moments are r²SCAN's. A route is a chain of hops that carries P on without end, at least partly along the named direction, and its migration barrier is its highest point over that defect's lowest form. A guest and its vacancy or extra atom travel together, within about half the cell's width, so routes on which they part are left out. Of the host's atoms only Si was sent from site to site, so forms and routes with antisites weren't sought, though any that turned up count. They could raise or lower the barrier. Each migration barrier counts from the lowest state in its own cell, so where the boundary binds the mover it can have a higher one than the crystal and still carry more.", "known_errors": "In random cases without a gap, a second search, twice as hard and on another potential, changed the easiest direction's value by 0.03 eV on average (2% of the mean value), and by over 0.1 eV in 4 of 32, and the other direction's by 0.02 eV on average (1% of the mean value), and by over 0.1 eV in 3 of 32. In tests, mostly of metals' grain boundaries, a new search in a cell of about twice the area changed the easiest direction's value by 0.15 eV on average (8% of the mean value), and by over 0.1 eV in 7 of 12, and the other direction's by 0.13 eV on average (6% of the mean value), and by over 0.1 eV in 3 of 11. One ordered boundary or interface at 0 K isn't a real one, which is more disordered and has many routes. ", "lab_check": "Too few measurements could be compared to pass or fail our migration barriers in conducting compounds. The mean error of r²SCAN was 1.56 eV for 3 loosely measured activation energies of guests in films of TiN (205% of their size, with all of ours too high). Such measurements disagree widely, and a film may have open gaps between its grains.", "clean_boundary": {"method": "r²SCAN", "crystal": "fluorite", "sigma": 11, "disorientation_deg": 50.48, "energy_J_m2": 0.734, "excess_volume_A": 0.31, "work_of_separation_J_m2": 2.15, "roomiest_hole_radius_A": 2.31, "roomiest_hole_radius_in_the_bulk_A": 2.33, "repeat_in_coincidence_cells": 1, "found_by": "A search of 2,707 trials on interatomic potentials, ranked by the learned PET-MAD, varied the grains' slide, the boundary's number of atoms and its repeat, at the crystal's composition. r²SCAN relaxed the lowest candidates, and this is the lowest of those that ended soundly, or the simplest that ties with it.", "parted_faces": "That work of separation is to the faces that its cut leaves. "}, "in_the_perfect_crystal": [{"defect": "P in place of Si, with one Si vacancy", "searched": {"PET-MAD": {"starts": 97, "forms": 5, "paths": 5}, "r²SCAN": {"forms": 2, "paths": 2}}, "forms": [{"form": "A", "P": {"neighbours_A": {"Ni": [2.3, 2.3, 2.37, 2.37], "Si": [2.72, 2.72, 2.72, 2.72, 2.87]}, "next_atom_beyond_those_A": 3.66, "Voronoi_volume_A3": 15.6, "from_the_nearest_Si_site_A": 0.12, "Bader_charge_e": -0.34}, "emptiest_Si_site_before_it_was_emptied": {"neighbours_A": {"Ni": [2.33, 2.33, 2.33, 2.33], "Si": [2.69, 2.69, 2.69, 2.69, 2.69, 2.69]}, "next_atom_beyond_those_A": 3.81, "Voronoi_volume_A3": 14.0}, "nearest_atom_to_that_site_now_A": 2.42, "P_to_that_A": 2.57, "over_the_lowest_form_eV": {"r²SCAN": 0.0}}, {"form": "B", "P": {"neighbours_A": {"Ni": [2.28, 2.34, 2.34, 2.35], "Si": [2.72, 2.72, 2.73, 2.74, 2.74, 2.74]}, "next_atom_beyond_those_A": 3.78, "Voronoi_volume_A3": 14.3, "from_the_nearest_Si_site_A": 0.01, "Bader_charge_e": -0.34}, "emptiest_Si_site_before_it_was_emptied": {"neighbours_A": {"Ni": [2.33, 2.33, 2.33, 2.33], "Si": [2.69, 2.69, 2.69, 2.69, 2.69, 2.69]}, "next_atom_beyond_those_A": 3.81, "Voronoi_volume_A3": 14.0}, "nearest_atom_to_that_site_now_A": 2.43, "P_to_that_A": 3.8, "over_the_lowest_form_eV": {"r²SCAN": 0.25}}], "main_hops": [{"hop": 1, "between_forms": ["A", "A"], "atoms_that_move_A": [["P", 2.45]], "P_at_the_top": {"neighbours_A": {"Ni": [2.18, 2.18]}, "next_atom_beyond_those_A": 2.54, "Voronoi_volume_A3": 16.2, "Bader_charge_e": -0.46}, "top_over_its_two_ends_eV": {"r²SCAN": [1.11, 1.11]}, "top_over_the_lowest_form_eV": {"r²SCAN": 1.11}}, {"hop": 2, "between_forms": ["A", "B"], "atoms_that_move_A": [["Si", 2.5]], "Si_at_the_top": {"neighbours_A": {"Ni": [2.13, 2.14]}, "next_atom_beyond_those_A": 2.77, "Voronoi_volume_A3": 17.4, "Bader_charge_e": 0.65}, "top_over_its_two_ends_eV": {"r²SCAN": [1.47, 1.22]}, "top_over_the_lowest_form_eV": {"r²SCAN": 1.47}}], "lowest_route_in_any_direction": {"hops_in_a_repeat": 6, "repeat_A": 3.8, "highest_hop": 2, "migration_barrier_eV": {"r²SCAN": 1.47, "PBEsol": 1.32, "RPBE": 1.28}}}], "at_the_boundary": [{"defect": "P in place of Si, with one Si vacancy", "searched": {"PET-MAD": {"starts": 534, "forms": 230, "paths": 724}, "r²SCAN": {"forms": 35, "paths": 20, "further_tops_looked_at": 32}}, "forms": [{"form": "A", "P": {"height_A": 0.04, "neighbours_A": {"Ni": [2.2, 2.21, 2.37], "Si": [2.36, 2.6, 2.67]}, "next_atom_beyond_those_A": 3.1, "Voronoi_volume_A3": 15.7, "from_the_nearest_Si_site_A": 1.16, "Bader_charge_e": -0.62}, "emptiest_Si_site_before_it_was_emptied": {"height_A": 0.0, "neighbours_A": {"Ni": [2.37, 2.37, 2.4], "Si": [2.4, 2.45, 2.66, 2.66]}, "next_atom_beyond_those_A": 3.23, "Voronoi_volume_A3": 14.8}, "nearest_atom_to_that_site_now_A": 1.64, "P_to_that_A": 4.79, "host_atoms_well_off_their_sites": 2, "over_the_lowest_form_eV": {"r²SCAN": 0.0}}, {"form": "B", "P": {"height_A": 0.03, "neighbours_A": {"Ni": [2.24, 2.24, 2.48], "Si": [2.38, 2.5, 2.55]}, "next_atom_beyond_those_A": 3.27, "Voronoi_volume_A3": 15.8, "from_the_nearest_Si_site_A": 1.26, "Bader_charge_e": -0.69}, "emptiest_Si_site_before_it_was_emptied": {"height_A": 0.0, "neighbours_A": {"Ni": [2.37, 2.37, 2.4], "Si": [2.4, 2.45, 2.66, 2.66]}, "next_atom_beyond_those_A": 3.23, "Voronoi_volume_A3": 14.8}, "nearest_atom_to_that_site_now_A": 1.7, "P_to_that_A": 1.7, "over_the_lowest_form_eV": {"r²SCAN": 0.02}}, {"form": "C", "P": {"height_A": 0.04, "neighbours_A": {"Ni": [2.19, 2.19], "Si": [2.28]}, "next_atom_beyond_those_A": 2.59, "Voronoi_volume_A3": 16.2, "from_the_nearest_Si_site_A": 1.24, "Bader_charge_e": -0.71}, "emptiest_Si_site_before_it_was_emptied": {"height_A": 0.0, "neighbours_A": {"Ni": [2.29, 2.29, 2.5], "Si": [2.4, 2.45, 2.54, 2.54]}, "next_atom_beyond_those_A": 3.35, "Voronoi_volume_A3": 15.3}, "nearest_atom_to_that_site_now_A": 1.59, "P_to_that_A": 2.59, "host_atoms_well_off_their_sites": 1, "over_the_lowest_form_eV": {"r²SCAN": 0.6}}, {"form": "D", "P": {"height_A": 0.04, "neighbours_A": {"Ni": [2.21, 2.24, 2.73], "Si": [2.35, 2.38, 2.58, 2.68]}, "next_atom_beyond_those_A": 3.23, "Voronoi_volume_A3": 14.9, "from_the_nearest_Si_site_A": 1.33, "Bader_charge_e": -0.78}, "emptiest_Si_site_before_it_was_emptied": {"height_A": 1.33, "neighbours_A": {"Ni": [2.34, 2.35, 2.38, 2.41], "Si": [2.6, 2.66, 2.66, 2.74, 2.76]}, "next_atom_beyond_those_A": 3.23, "Voronoi_volume_A3": 14.8}, "nearest_atom_to_that_site_now_A": 2.35, "P_to_that_A": 3.58, "host_atoms_well_off_their_sites": 1, "over_the_lowest_form_eV": {"r²SCAN": 1.15}}, {"form": "E", "P": {"height_A": 0.75, "neighbours_A": {"Si": [2.16, 2.4], "Ni": [2.26, 2.32]}, "next_atom_beyond_those_A": 2.83, "Voronoi_volume_A3": 16.9, "from_the_nearest_Si_site_A": 1.49, "Bader_charge_e": -0.87}, "emptiest_Si_site_before_it_was_emptied": {"height_A": 0.0, "neighbours_A": {"Ni": [2.29, 2.29, 2.5], "Si": [2.4, 2.45, 2.54, 2.54]}, "next_atom_beyond_those_A": 3.35, "Voronoi_volume_A3": 15.3}, "nearest_atom_to_that_site_now_A": 2.09, "P_to_that_A": 2.64, "host_atoms_well_off_their_sites": 1, "over_the_lowest_form_eV": {"r²SCAN": 1.2}}, {"form": "F", "P": {"height_A": 1.34, "neighbours_A": {"Ni": [2.3, 2.3, 2.34, 2.42], "Si": [2.63, 2.71, 2.77, 2.8]}, "next_atom_beyond_those_A": 3.37, "Voronoi_volume_A3": 15.7, "from_the_nearest_Si_site_A": 0.14, "Bader_charge_e": -0.39}, "emptiest_Si_site_before_it_was_emptied": {"height_A": 2.09, "neighbours_A": {"Ni": [2.33, 2.34, 2.36, 2.38], "Si": [2.54, 2.6, 2.71, 2.74, 2.76, 2.85]}, "next_atom_beyond_those_A": 3.77, "Voronoi_volume_A3": 14.1}, "nearest_atom_to_that_site_now_A": 2.33, "P_to_that_A": 2.61, "over_the_lowest_form_eV": {"r²SCAN": 1.47}}, {"form": "G", "P": {"height_A": 1.32, "neighbours_A": {"Ni": [2.28, 2.3, 2.3, 2.38], "Si": [2.55, 2.73, 2.79, 2.79, 2.83]}, "next_atom_beyond_those_A": 3.27, "Voronoi_volume_A3": 14.7, "from_the_nearest_Si_site_A": 0.05, "Bader_charge_e": -0.4}, "emptiest_Si_site_before_it_was_emptied": {"height_A": 1.33, "neighbours_A": {"Ni": [2.34, 2.35, 2.38, 2.41], "Si": [2.6, 2.66, 2.66, 2.74, 2.76]}, "next_atom_beyond_those_A": 3.23, "Voronoi_volume_A3": 14.8}, "nearest_atom_to_that_site_now_A": 2.39, "P_to_that_A": 3.8, "over_the_lowest_form_eV": {"r²SCAN": 1.64}}, {"form": "H", "P": {"height_A": 2.04, "neighbours_A": {"Ni": [2.3, 2.31, 2.34, 2.36], "Si": [2.5, 2.62, 2.78, 2.78, 2.97]}, "next_atom_beyond_those_A": 3.72, "Voronoi_volume_A3": 15.1, "from_the_nearest_Si_site_A": 0.07, "Bader_charge_e": -0.43}, "emptiest_Si_site_before_it_was_emptied": {"height_A": 1.33, "neighbours_A": {"Ni": [2.34, 2.35, 2.38, 2.41], "Si": [2.6, 2.66, 2.66, 2.74, 2.76]}, "next_atom_beyond_those_A": 3.23, "Voronoi_volume_A3": 14.8}, "nearest_atom_to_that_site_now_A": 2.36, "P_to_that_A": 2.68, "over_the_lowest_form_eV": {"r²SCAN": 1.69}}, {"form": "I", "P": {"height_A": 1.01, "neighbours_A": {"Ni": [2.22, 2.29, 2.34], "Si": [2.33, 2.51, 2.6]}, "next_atom_beyond_those_A": 3.19, "Voronoi_volume_A3": 15.9, "from_the_nearest_Si_site_A": 1.14, "Bader_charge_e": -0.7}, "emptiest_Si_site_before_it_was_emptied": {"height_A": 2.09, "neighbours_A": {"Ni": [2.33, 2.34, 2.36, 2.38], "Si": [2.54, 2.6, 2.71, 2.74, 2.76, 2.85]}, "next_atom_beyond_those_A": 3.77, "Voronoi_volume_A3": 14.1}, "nearest_atom_to_that_site_now_A": 2.14, "P_to_that_A": 2.14, "over_the_lowest_form_eV": {"r²SCAN": 1.95}}], "main_hops": [{"hop": 1, "between_forms": ["one that isn't listed", "one that isn't listed"], "atoms_that_move_A": [["Si", 2.19]], "Si_at_the_top": {"height_A": 0.42, "neighbours_A": {"Ni": [2.21, 2.25], "P": [2.37], "Si": [2.42]}, "next_atom_beyond_those_A": 2.77, "Voronoi_volume_A3": 16.6, "Bader_charge_e": 0.6}, "top_over_the_lowest_form_eV": {"r²SCAN": 1.52}}, {"hop": 2, "between_forms": ["E", "C"], "atoms_that_move_A": [["P", 1.47], ["Si", 1.16]], "P_at_the_top": {"height_A": 0.4, "neighbours_A": {"Si": [2.15], "Ni": [2.21]}, "next_atom_beyond_those_A": 2.64, "Voronoi_volume_A3": 17.3, "Bader_charge_e": -0.78}, "top_over_its_two_ends_eV": {"r²SCAN": [0.35, 0.94]}, "top_over_the_lowest_form_eV": {"r²SCAN": 1.54}}, {"hop": 3, "between_forms": ["one that isn't listed", "one that isn't listed"], "atoms_that_move_A": [["P", 2.54], ["Si", 0.84]], "P_at_the_top": {"height_A": 0.4, "neighbours_A": {"Si": [2.15], "Ni": [2.21]}, "next_atom_beyond_those_A": 2.65, "Voronoi_volume_A3": 17.3, "Bader_charge_e": -0.78}, "top_over_the_lowest_form_eV": {"r²SCAN": 1.55}}, {"hop": 4, "between_forms": ["D", "B"], "atoms_that_move_A": [["Si", 2.26]], "Si_at_the_top": {"height_A": 0.51, "neighbours_A": {"Ni": [2.19, 2.22], "P": [2.37], "Si": [2.42]}, "next_atom_beyond_those_A": 2.76, "Voronoi_volume_A3": 17.1, "Bader_charge_e": 0.61}, "top_over_its_two_ends_eV": {"r²SCAN": [0.41, 1.54]}, "top_over_the_lowest_form_eV": {"r²SCAN": 1.56}}, {"hop": 5, "between_forms": ["one that isn't listed", "one that isn't listed"], "atoms_that_move_A": [["Si", 2.11]], "Si_at_the_top": {"height_A": 1.41, "neighbours_A": {"Ni": [2.26, 2.27, 2.48], "Si": [2.51, 2.63], "P": [2.69]}, "next_atom_beyond_those_A": 2.95, "Voronoi_volume_A3": 16.9, "Bader_charge_e": 0.49}, "top_over_the_lowest_form_eV": {"r²SCAN": 2.34}}, {"hop": 6, "between_forms": ["I", "H"], "atoms_that_move_A": [["P", 2.08]], "P_at_the_top": {"height_A": 1.27, "neighbours_A": {"Ni": [2.14, 2.25], "Si": [2.21]}, "next_atom_beyond_those_A": 2.83, "Voronoi_volume_A3": 17.6}, "top_over_its_two_ends_eV": {"r²SCAN": [0.4, 0.66]}, "top_over_the_lowest_form_eV": {"r²SCAN": 2.35}}, {"hop": 7, "between_forms": ["F", "G"], "atoms_that_move_A": [["Si", 2.45]], "Si_at_the_top": {"height_A": 1.23, "neighbours_A": {"Ni": [2.27, 2.3]}, "next_atom_beyond_those_A": 2.55, "Voronoi_volume_A3": 17.0, "Bader_charge_e": 0.36}, "top_over_its_two_ends_eV": {"r²SCAN": [0.91, 0.74]}, "top_over_the_lowest_form_eV": {"r²SCAN": 2.38}}], "lowest_route_along_[1-10]": {"hops_in_a_repeat": 10, "repeat_A": {"[1-10]": 3.81, "[33-2]": 0.0}, "highest_hop": 4, "migration_barrier_eV": {"r²SCAN": 1.56, "PBEsol": 1.42, "RPBE": 1.28}}, "lowest_route_along_[33-2]": {"highest_hop": 7, "migration_barrier_eV": {"r²SCAN": 2.38, "PBEsol": 2.3, "RPBE": 1.9}}}], "result": {"in the perfect crystal": {"migration_barrier_eV": {"r²SCAN": 1.47, "PBEsol": 1.32, "RPBE": 1.28}}, "along [1-10]": {"migration_barrier_eV": {"r²SCAN": 1.56, "PBEsol": 1.42, "RPBE": 1.28}}, "along [33-2]": {"migration_barrier_eV": {"r²SCAN": 2.38, "PBEsol": 2.3, "RPBE": 1.9}}, "segregation_energy_eV_negative_if_bound": {"r²SCAN": -0.85, "PBEsol": -0.85, "RPBE": -0.85}, "easiest_top_over_the_lowest_state_in_the_perfect_crystal_eV": {"r²SCAN": 0.7, "PBEsol": 0.57, "RPBE": 0.43}, "easiest_direction_less_the_perfect_crystal_eV": {"r²SCAN": 0.09, "PBEsol": 0.1, "RPBE": 0.0}, "agreement": "In r²SCAN and PBEsol the migration barrier is higher along the boundary. In RPBE the difference is within 0.05 eV of zero. They span 0.10 eV, or 100% of the largest.", "with_the_segregation_energy_counted": {"about": "That difference plus the segregation energy is the change in the activation energy of the flux that this defect carries, while it's dilute and in equilibrium with the perfect crystal. A strongly bound one soon fills its sites, and then gains less. Another defect may carry more.", "easiest_direction_less_the_perfect_crystal_eV": {"r²SCAN": -0.77, "PBEsol": -0.75, "RPBE": -0.85}, "agreement": "The methods agree on the sign. In r²SCAN, PBEsol and RPBE that flux has a lower activation energy along the boundary. They span 0.10 eV, or 12% of the largest."}, "log10_rates": {"about": "The common logarithm of (kT/h) exp(−E/kT), per second, with that migration barrier as E. The prefactor is assumed, and entropies and correlation are left out, so it may be off by a few powers of ten. It's for a defect that is already there.", "at_100_C": {"easiest direction": {"r²SCAN": -8.2, "PBEsol": -6.3, "RPBE": -4.4, "spread": 3.8}, "perfect crystal": {"r²SCAN": -7.0, "PBEsol": -4.9, "RPBE": -4.4, "spread": 2.6}}, "at_400_C": {"easiest direction": {"r²SCAN": 1.5, "PBEsol": 2.5, "RPBE": 3.6, "spread": 2.1}, "perfect crystal": {"r²SCAN": 2.1, "PBEsol": 3.3, "RPBE": 3.6, "spread": 1.5}}}}, "structures": {"of": "P in place of Si, with one Si vacancy, at the boundary, relaxed in r²SCAN", "cell_A": [[5.7128, -6.3158, 0.0], [5.7128, 6.3158, 0.0], [0.0, 0.0, 23.3645]], "boundary_at_z_A": 11.68, "symbols": "Ni Ni Ni Ni Ni Ni Ni Ni Ni Si Si Si Si Si Si Si Si Si Si Si Si Ni Ni Ni Ni Ni Ni Ni Ni Ni Ni Ni Ni Ni Ni Ni Ni Ni Ni Ni Ni Ni Ni Ni Ni Ni Ni Ni Ni Ni Ni Ni Ni Ni Si Si Si Si Si Si Si Si Si Si Si Si Si Si Si Si Si Si Si Si Si Si Si Si Si Si Si Si Si Si Si Si Si Si Si Si Si Si Si Si Si Si Si Si Si Si Si Si Si Si Si Si Si Si Si Si Si Si Si Si Si Si Si Si Si Si Si Si Si Si P", "lowest_form_A": [[1.74, 0.5, 0.0], [1.96, 3.96, 1.94], [1.96, 3.96, 21.42], [5.55, 0.5, 0.0], [5.77, 3.96, 1.94], [5.77, 3.96, 21.42], [9.36, 0.5, 0.0], [9.58, 3.96, 1.94], [9.58, 3.96, 21.42], [1.29, 2.95, 0.0], [3.23, 4.45, 0.0], [5.58, 6.23, 1.33], [5.58, 6.23, 22.03], [5.1, 2.95, 0.0], [7.04, 4.45, 0.0], [9.38, 6.23, 1.33], [9.38, 6.23, 22.03], [8.91, 2.95, 0.0], [10.85, 4.45, 0.0], [13.19, 6.23, 1.33], [13.19, 6.23, 22.03], [3.8, 1.08, 3.36], [3.82, 4.59, 5.15], [1.95, 1.73, 6.6], [1.93, 5.2, 8.36], [4.03, 2.33, 9.82], [3.69, 5.5, 11.68], [3.82, 2.33, 13.69], [1.86, 5.22, 15.01], [1.86, 1.71, 16.8], [3.78, 4.59, 18.2], [3.77, 1.08, 20.01], [7.61, 1.08, 3.36], [7.63, 4.6, 5.14], [5.73, 1.71, 6.56], [5.75, 5.26, 8.31], [7.57, 2.35, 9.77], [7.59, 5.88, 11.67], [7.4, 2.35, 13.47], [5.7, 5.25, 15.04], [5.68, 1.7, 16.82], [7.59, 4.59, 18.22], [7.58, 1.08, 20.01], [11.42, 1.09, 3.38], [11.44, 4.59, 5.16], [9.53, 1.71, 6.57], [9.53, 5.19, 8.35], [11.46, 2.34, 9.81], [11.32, 5.77, 11.68], [11.38, 2.33, 13.56], [9.47, 5.15, 15.01], [9.45, 1.7, 16.76], [11.4, 4.58, 18.21], [11.38, 1.09, 19.99], [1.87, 1.62, 2.1], [3.84, 3.43, 3.07], [1.91, 5.12, 3.88], [1.91, 0.54, 4.61], [3.82, 2.28, 5.37], [1.92, 4.02, 6.36], [3.82, 5.78, 7.13], [3.86, 1.16, 7.88], [1.97, 2.84, 8.72], [3.86, 4.62, 9.56], [-0.13, 0.04, 10.41], [1.31, 1.87, 11.7], [-0.15, 0.03, 12.95], [3.79, 4.62, 13.81], [1.85, 2.86, 14.71], [3.77, 1.12, 15.55], [3.77, 5.77, 16.22], [1.87, 4.02, 17.01], [3.77, 2.28, 18.0], [1.87, 0.53, 18.78], [1.88, 5.12, 19.49], [3.83, 3.43, 20.29], [1.84, 1.62, 21.26], [5.68, 1.62, 2.1], [7.65, 3.43, 3.07], [5.72, 5.13, 3.87], [5.71, 0.53, 4.58], [7.63, 2.28, 5.37], [5.73, 4.03, 6.32], [7.65, 5.78, 7.12], [7.64, 1.16, 7.85], [5.77, 2.93, 8.59], [7.6, 4.72, 9.62], [3.78, 0.1, 10.38], [6.03, 1.75, 11.46], [8.23, 3.43, 11.66], [3.75, 0.12, 13.02], [7.55, 4.71, 13.71], [5.66, 2.92, 14.77], [7.54, 1.18, 15.45], [7.59, 5.77, 16.24], [5.69, 4.02, 17.03], [7.58, 2.28, 17.99], [5.68, 0.52, 18.79], [5.69, 5.13, 19.49], [7.64, 3.43, 20.3], [5.66, 1.62, 21.27], [9.49, 1.62, 2.1], [11.46, 3.44, 3.07], [9.53, 5.12, 3.87], [9.52, 0.53, 4.59], [11.45, 2.28, 5.4], [9.53, 4.01, 6.35], [11.44, 5.76, 7.15], [11.45, 1.2, 7.85], [9.53, 2.85, 8.68], [11.44, 4.68, 9.63], [7.63, 0.05, 10.41], [10.65, 3.42, 11.68], [7.58, 0.05, 12.94], [11.39, 4.68, 13.74], [9.41, 2.83, 14.63], [11.38, 1.19, 15.51], [11.38, 5.75, 16.22], [9.48, 4.0, 17.01], [11.37, 2.28, 17.97], [9.48, 0.53, 18.76], [9.5, 5.12, 19.49], [11.45, 3.43, 20.29], [9.47, 1.62, 21.27], [3.28, 3.17, 11.72]], "top_of_the_easiest_route_A": [[1.74, 0.5, 0.0], [1.96, 3.96, 1.94], [1.96, 3.96, 21.42], [5.55, 0.5, 0.0], [5.77, 3.96, 1.94], [5.77, 3.96, 21.42], [9.36, 0.5, 0.0], [9.58, 3.96, 1.94], [9.58, 3.96, 21.42], [1.29, 2.95, 0.0], [3.23, 4.45, 0.0], [5.58, 6.23, 1.33], [5.58, 6.23, 22.03], [5.1, 2.95, 0.0], [7.04, 4.45, 0.0], [9.38, 6.23, 1.33], [9.38, 6.23, 22.03], [8.91, 2.95, 0.0], [10.85, 4.45, 0.0], [13.19, 6.23, 1.33], [13.19, 6.23, 22.03], [3.77, 1.09, 3.35], [3.8, 4.61, 5.13], [1.87, 1.74, 6.55], [1.91, 5.21, 8.32], [3.74, 2.52, 9.7], [3.83, 5.93, 11.69], [3.96, 2.34, 13.38], [1.98, 5.15, 15.02], [1.95, 1.7, 16.76], [3.82, 4.58, 18.24], [3.79, 1.07, 20.01], [7.58, 1.09, 3.36], [7.6, 4.61, 5.14], [5.66, 1.72, 6.55], [5.72, 5.28, 8.28], [7.32, 2.29, 9.8], [7.59, 5.56, 11.72], [7.54, 2.31, 13.69], [5.74, 5.22, 15.08], [5.69, 1.69, 16.77], [7.63, 4.58, 18.22], [7.6, 1.08, 20.0], [11.38, 1.1, 3.37], [11.41, 4.61, 5.14], [9.46, 1.74, 6.59], [9.51, 5.16, 8.32], [11.37, 2.32, 9.8], [11.64, 5.68, 11.77], [11.44, 2.31, 13.58], [9.55, 5.22, 14.99], [9.53, 1.72, 16.8], [11.44, 4.58, 18.2], [11.42, 1.08, 19.99], [1.84, 1.62, 2.1], [3.83, 3.44, 3.07], [1.89, 5.14, 3.86], [1.87, 0.54, 4.59], [3.77, 2.29, 5.38], [1.89, 4.04, 6.32], [3.79, 5.8, 7.11], [3.77, 1.16, 7.91], [1.8, 2.9, 8.61], [3.85, 4.8, 9.58], [0.08, 0.03, 10.38], [2.78, 1.16, 11.18], [0.08, 0.02, 13.01], [3.9, 4.69, 13.74], [1.97, 2.81, 14.65], [3.84, 1.17, 15.39], [3.83, 5.76, 16.27], [1.94, 3.99, 17.03], [3.81, 2.27, 18.0], [1.91, 0.52, 18.76], [1.91, 5.12, 19.49], [3.84, 3.42, 20.3], [1.87, 1.62, 21.27], [5.66, 1.62, 2.1], [7.64, 3.44, 3.07], [5.7, 5.14, 3.86], [5.68, 0.54, 4.58], [7.57, 2.3, 5.37], [5.69, 4.04, 6.31], [7.64, 5.8, 7.13], [7.54, 1.17, 7.86], [5.62, 2.97, 8.58], [7.6, 4.62, 9.58], [6.04, 1.69, 11.94], [8.08, 3.25, 11.69], [3.96, -0.08, 12.89], [7.63, 4.61, 13.81], [5.68, 2.9, 14.74], [7.63, 1.11, 15.56], [7.66, 5.76, 16.24], [5.72, 4.0, 17.05], [7.61, 2.27, 17.98], [5.7, 0.52, 18.77], [5.72, 5.12, 19.5], [7.65, 3.43, 20.3], [5.67, 1.62, 21.27], [9.47, 1.63, 2.09], [11.45, 3.44, 3.07], [9.51, 5.13, 3.87], [9.48, 0.55, 4.6], [11.38, 2.3, 5.39], [9.51, 4.03, 6.34], [11.39, 5.77, 7.16], [11.39, 1.21, 7.83], [9.41, 2.86, 8.74], [11.39, 4.7, 9.65], [7.63, 0.08, 10.36], [10.07, 1.89, 11.7], [12.19, 3.36, 11.68], [7.73, 0.1, 13.05], [11.48, 4.61, 13.79], [9.54, 2.85, 14.7], [11.44, 1.16, 15.53], [11.46, 5.73, 16.22], [9.54, 4.02, 17.01], [11.45, 2.27, 17.97], [9.52, 0.52, 18.78], [9.53, 5.11, 19.49], [11.46, 3.43, 20.29], [9.48, 1.62, 21.26], [3.1, 3.46, 11.65]]}, "run_times": ["search for forms and paths on the learned potential PET-MAD (125 atoms): 7,142 s on 16 vCPUs (AMD EPYC).", "r²SCAN relaxations of forms, paths and saddles in the DFT code, 18 runs (125 atoms): 9 to 192 s each on one H100.", "force constants on the learned potential PET-MAD, from which DFT's optimiser starts, 12 runs (125 atoms): 57 to 276 s each on 8 vCPUs (AMD EPYC, Intel Xeon).", "search for forms and paths on the learned potential PET-MAD, 15 runs (95 to 125 atoms): 4 to 1,561 s each on 8 vCPUs (AMD EPYC, Intel Xeon).", "r²SCAN single point, with a search for lower electronic states, in the DFT code, 16 runs (125 atoms): 29 to 54 s each on one H100.", "PBEsol stresses of the perfect crystal, for its lattice, in the DFT code (3 atoms): 6 s on 16 vCPUs (AMD EPYC).", "PBEsol single point, with a search for lower electronic states, in the DFT code, 10 runs (95 to 126 atoms): 183 to 399 s each on 8 vCPUs (AMD EPYC, AMD EPYC 9755).", "RPBE stresses of the perfect crystal, for its lattice, in the DFT code (3 atoms): 6 s on 16 vCPUs (AMD EPYC).", "RPBE single point, with a search for lower electronic states, in the DFT code, 10 runs (95 to 126 atoms): 196 to 442 s each on 8 vCPUs (AMD EPYC, AMD EPYC 9755, Intel Xeon 6975P-C).", "r²SCAN single point, with a search for lower electronic states, in the DFT code (126 atoms): 26 s on one H200.", "r²SCAN relaxations of forms, paths and saddles in the DFT code, 3 runs (95 atoms): 223 to 348 s each on 8 vCPUs (AMD EPYC 9755).", "r²SCAN single point, with a search for lower electronic states, in the DFT code, 5 runs (95 to 96 atoms): 428 to 568 s each on 8 vCPUs (AMD EPYC, AMD EPYC 9755, Intel Xeon)."]}